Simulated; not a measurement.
{"property": "energy of slip along a plane", "host": "Y", "host_structure": "hcp", "slip": "slip by 1/3[-1 2 -1 0] on (1 0 -1 1)", "series": ["The slip by 1/3[-1 2 -1 0] on (1 0 -1 1) in hcp crystals", "Slip in hcp Y"], "definition": "It's the generalised stacking-fault energy: the excess over the perfect crystal, for each unit of area, as the crystal above a plane slips on that below. Its highest value is the unstable fault energy, and isn't a dislocation's Peierls barrier. On the straight path the atoms and the cell relax only along the normal. Its second half mirrors its first. No atom relaxes along the vector, and the plane keeps its smallest cell, so a lower route may exist.", "method": "r²SCAN, with plane waves and PAW, in a leaning periodic cell of 16 atoms with no vacuum, and one slip plane in its 22 Å. The learned potential PET-MAD mapped 143 shifts, up to 1.3 Å to either side of the straight path. It found no route over 4% lower, and r²SCAN's top fell by under 2% when it was shaken and freed sideways. The plane waves faded out smoothly about a cutoff of 300 eV, with Gaussian smearing of 0.2 eV, and energies are taken to zero width. It was relaxed on 9×5×1 (generalised) k-points, and its energy is on 15×8×2 (generalised). r²SCAN gives the perfect crystal a moment of up to 0.64 μB an atom, though it isn't a magnet, so every run was without spin. PBEsol, RPBE and LDA repeated the highest points as single points on r²SCAN's structures, at 300, 300 and 300 eV. The structures were scaled by 0.978 for PBEsol, 1.006 for RPBE and 0.963 for LDA, which brings the pure host to that functional's own volume. There is no spin–orbit coupling, and no vibration or temperature. Neighbours are listed out to 4.34 Å, or to 1.22 times the nearest one's distance if that is more.", "known_errors": "The energy of slip hasn't been checked against measurements. Cells half as long again moved six curves' tops by 0.3% on average. A search on a wider grid, with about four times the points, found no lower unbroken path for any of 20 curves drawn at random.", "geometry_r2SCAN": {"vector_in_the_printed_cells_ang": [-3.682, 0.0, 0.0], "its_length_ang": 3.682, "gap_between_the_atomic_planes_ang": 2.32}, "straight_path": {"highest_energy_mJ_per_m2": {"r2SCAN": 446, "PBEsol": 438, "RPBE": 420, "LDA": 433}, "agreement": "The methods agree on the sign. They span 26, or 6% of their mean size.", "its_share_of_the_vector": 0.5, "steepest_slope_r2SCAN_GPa": 4.17, "curve_r2SCAN": {"share_of_the_vector": [0.071, 0.143, 0.214, 0.286, 0.357, 0.429, 0.5], "energy_mJ_per_m2": [37.2, 129, 235, 328, 394, 433, 446], "restoring_stress_GPa": [2.76, 4.17, 4.06, 3.15, 2.06, 0.99, 0.0], "expansion_along_the_normal_ang": [0.01, 0.04, 0.09, 0.14, 0.17, 0.19, 0.18], "shortest_distance_across_the_plane_ang": ["Y–Y 3.45", "Y–Y 3.40", "Y–Y 3.39", "Y–Y 3.40", "Y–Y 3.40", "Y–Y 3.40", "Y–Y 3.40"]}, "at_the_highest_point_r2SCAN": {"on_the_coarser_mesh_mJ_per_m2": 450, "nearest_inequivalent_atoms": [{"element": "Y", "height_ang": -4.46, "neighbours_ang": "1 Y at 3.405, 3 Y at 3.554, 2 Y at 3.586, 2 Y at 3.662, 2 Y at 3.682, 2 Y at 3.717"}, {"element": "Y", "height_ang": -4.05, "neighbours_ang": "4 Y at 3.553, 2 Y at 3.580, 2 Y at 3.596, 2 Y at 3.668, 2 Y at 3.682"}, {"element": "Y", "height_ang": -1.7, "neighbours_ang": "1 Y at 3.456, 3 Y at 3.544, 2 Y at 3.580, 2 Y at 3.662, 2 Y at 3.682, 2 Y at 4.136"}, {"element": "Y", "height_ang": -1.38, "neighbours_ang": "2 Y at 3.403, 1 Y at 3.456, 3 Y at 3.544, 2 Y at 3.596, 2 Y at 3.682"}], "cell_ang": [[3.682, 0.0, 0.0], [1.841, 6.542, 0.0], [-1.841, -0.649, 22.453]], "atoms_ang": ["Y 1.841 3.838 1.221", "Y 3.682 0.826 1.680", "Y 3.682 5.392 3.993", "Y 1.841 2.380 4.465", "Y 0.000 0.404 6.823", "Y 3.682 3.934 7.231", "Y 1.841 1.959 9.581", "Y 1.841 5.489 9.900", "Y 1.841 3.513 12.668", "Y 0.000 0.501 12.986", "Y 3.682 5.067 15.337", "Y 1.841 2.055 15.745", "Y 0.000 0.080 18.103", "Y 0.000 3.610 18.575", "Y 1.841 1.634 20.888", "Y 1.841 5.164 21.346"]}}, "perfect_crystal_r2SCAN": {"space_group": "P6_3/mmc (194)", "unstrained_cell_to_which_the_indices_refer": {"a_ang": 3.682, "b_ang": 3.682, "c_ang": 5.712, "alpha": 90.0, "beta": 90.0, "gamma": 120.0}, "bulk_modulus_at_fixed_shape_and_sites_GPa": 40, "atoms": [{"element": "Y", "neighbours_ang": "6 Y at 3.561, 6 Y at 3.682"}]}, "run_times": ["r²SCAN relaxation of the perfect crystal, in the DFT code (2 atoms): 30 s on 8 vCPUs (AMD EPYC).", "a search of paths of slip on the learned potential PET-MAD (10 atoms): 20 s on 16 vCPUs (AMD EPYC).", "r²SCAN single points of the perfect crystal, in the DFT code (16 atoms): 36 s on 8 vCPUs (AMD EPYC).", "r²SCAN relaxations and single points along a slip, in the DFT code, 2 runs (16 atoms): 61 to 333 s each on 16 vCPUs (AMD EPYC).", "PBEsol search for the perfect crystal's volume, in the DFT code (2 atoms): 18 s on 8 vCPUs (Intel Xeon).", "PBEsol single points on r²SCAN's structures, in the DFT code (16 atoms): 11 s on 16 vCPUs (AMD EPYC).", "RPBE search for the perfect crystal's volume, in the DFT code (2 atoms): 19 s on 8 vCPUs (Intel Xeon).", "RPBE single points on r²SCAN's structures, in the DFT code (16 atoms): 40 s on 16 vCPUs (Intel Xeon).", "LDA search for the perfect crystal's volume, in the DFT code (2 atoms): 19 s on 8 vCPUs (Intel Xeon).", "LDA single points on r²SCAN's structures, in the DFT code (16 atoms): 23 s on 16 vCPUs (Intel Xeon)."]}